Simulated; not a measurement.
{"title": "Native point defects in HfSi", "crystal": {"formula": "HfSi", "structure": "FeB type", "space group": "Pnma (62)", "r²SCAN conventional cell's edges in Å, and its angles": [6.868, 3.771, 5.226, 90.0, 90.0, 90.0]}, "method": "Plane-wave PAW DFT in our DFT code, in a periodic cell of 96 sites, at the perfect crystal's lattice at 0 K, with no spin–orbit coupling or zero-point energy. The learned potential PET-MAD proposed the starting structures, and gives none of the values. Structures and vibrations are r²SCAN's, without spin, with 0.25 eV of Gaussian smearing and k-points about 0.25 Å⁻¹ apart. Energies are single points on an interpolated mesh that is three times as fine, extrapolated from 0.15 eV of smearing to none, each with a search for lower electronic and magnetic states at 0.41 Å⁻¹. PBEsol and RPBE take those structures, scaled to their own volumes of the crystal. The smooth cutoff's middle is 360 eV in r²SCAN and 360 eV in the others. Each energy is corrected to zero pressure, by r²SCAN's stress and bulk modulus. The vibrations of 3 higher forms were run separately, in 28 minutes on an H100, and aren't among its listed runs.", "lab_check": "This method missed its lab check. The main method differed from the measured values of 12 energies of vacancies' formation and migration by 12% on average; 5 elements' activation energies of self-diffusion by 3% on average; 5 elements' diffusion coefficients at high temperatures by a factor of 6.9 on average (all too low); 7 tracers' activation energies in compounds by 27% on average (5 too high); and 4 tracers' diffusion coefficients in compounds by a factor of 110 on average (all too low). Those are in Al, Co, Cu, Mo, MoSi2, Ni2Si, Ni3Al, NiAl, TiAl and W, and we found no firm value for Ru, Rh or Ir. Only the compounds' tracers were outside our limits. Compounds were taken as exactly stoichiometric, though a slight excess of one element can move their energies by more than these misses.", "our_tests": "In r²SCAN, in five or six crystals of high symmetry, cells of over twice the size moved 24 single defects' formation energies by 2% on average (0.13 eV at most), and 10 vacancies' barriers by 2% (0.08 eV). One of those cells' 9 searches for an interstitial missed its lowest form, by 0.2 eV. Denser k-points moved such energies by under 1% on average, and prefactors by up to threefold. A second search, on another potential, repeated 20 of 20 defects' barriers, and VASP's single points differed on 13 by under 1% on average (0.04 eV at most). A search can still miss a lower form or route. ", "about": "Defects are dilute and in equilibrium, which a real film may be far from at 400 °C or less. All methods take their entropies from r²SCAN's classical harmonic vibrations, with any under 1.0 THz raised to that, and with an even thermal expansion to first order. Electrons' and spins' entropies are left out. A compound's formation energies are effective ones: the slope of the Arrhenius plot of a defect's number at 300 °C, at a fixed composition, which is about zero for the defect that holds an excess. An excess of either element is held in solution, though a real crystal may shed it as another phase. Lengths are in Å, volumes in Å³, charges in e and moments in μB. Bader charges are rough, and are left out where the program found their basins unstable.", "search": "Each unlike site's vacancy or antisite was shaken, and an extra atom was tried in the holes and as dumbbells. DFT relaxed the lowest few of each. A compound's vacancy may fall lower by taking in an atom of the other element, which isn't sought here.", "supercell": [[6.8676, 0.0, 10.4524], [6.8676, 0.0, -10.4524], [6.8676, 11.3133, 0.0]], "perfect crystal, in r²SCAN": {"Si": {"mean Bader charge": -1.38, "mean Bader volume": 19.35}, "Hf": {"mean Bader charge": 1.38, "mean Bader volume": 14.5}}, "sets of far-apart defects that keep the composition, eV": {"the vacancies of one formula unit": {"r²SCAN": 4.52, "PBEsol": 4.69, "RPBE": 4.0}, "one antisite of each kind": {"r²SCAN": 8.69, "PBEsol": 8.11, "RPBE": 7.76}, "Hf's vacancy and interstitial": {"r²SCAN": 11.7, "PBEsol": 11.42, "RPBE": 10.93}, "Si's vacancy and interstitial": {"r²SCAN": 7.12, "PBEsol": 6.88, "RPBE": 6.44}}, "defects": [{"defect": "Hf vacancy", "stoichiometric": {"effective formation energy, eV": {"r²SCAN": 2.26, "PBEsol": 2.34, "RPBE": 2.0}, "log10 of its share of the sites at 400 °C": {"r²SCAN": -16.4, "PBEsol": -17.0, "RPBE": -14.5}}, "0.2 at.% more Hf": {"effective formation energy, eV": {"r²SCAN": 4.52, "PBEsol": 4.69, "RPBE": 4.0}, "log10 of its share of the sites at 400 °C": {"r²SCAN": -30.4, "PBEsol": -31.7, "RPBE": -26.5}}, "0.2 at.% more Si": {"effective formation energy, eV": {"r²SCAN": 0.53, "PBEsol": 0.84, "RPBE": 0.56}, "log10 of its share of the sites at 400 °C": {"r²SCAN": -5.9, "PBEsol": -8.1, "RPBE": -6.0}}, "r²SCAN relaxation volume": -2.4, "in r²SCAN": {"parts": [{"part": "Hf vacancy", "neighbours": {"Si": "4 at 2.59, 1 at 2.65, 1 at 2.81, 1 at 2.86", "Hf": "2 at 3.35"}, "neighbours in the perfect cell": {"Si": "5 at 2.70, 1 at 2.83, 1 at 2.88", "Hf": "2 at 3.33"}, "neighbours' mean Bader charges": {"Si": -1.14, "Hf": 1.4}}]}, "structure": {"elements, in order": "Si48Hf47", "positions": [[3.7501, 0.9428, 4.4468], [3.2169, 2.7554, 0.7777], [6.4826, 2.7645, 1.9083], [7.1597, 0.9429, -7.1176], [10.5948, 0.9428, -0.7202], [10.0107, 2.8109, -4.4989], [6.5751, 2.8253, 7.1089], [7.1637, 0.9428, -1.871], [10.6072, 0.9428, 4.4988], [10.0075, 2.8298, 0.7311], [13.4409, 2.8316, 1.8849], [7.135, 0.9429, 3.3428], [3.7491, 0.9428, -0.7116], [10.0084, 2.8288, 5.9531], [6.5733, 2.8259, -3.3389], [7.1642, 0.9428, 8.5654], [10.5944, 4.7142, -0.7253], [10.0074, 6.5963, -4.5015], [13.441, 6.6019, -3.3445], [7.1604, 4.7122, -1.8839], [10.5994, 4.7145, 4.4981], [10.0007, 6.6008, 0.7252], [13.4499, 6.599, 1.8809], [7.1618, 4.6954, 3.312], [3.7094, 4.6946, -0.7084], [10.0074, 6.6026, 5.9509], [6.5734, 6.5969, -3.3445], [14.0307, 4.7167, -1.8884], [10.5981, 8.4937, 4.4877], [10.0845, 10.4436, 0.7776], [13.3503, 10.4344, 1.9084], [14.0295, 8.4822, -7.1161], [10.5981, 4.7053, -5.9647], [16.8683, 6.5982, 0.7252], [6.5823, 6.6, 1.8809], [14.0296, 4.7168, 3.3363], [17.462, 8.4847, -0.7253], [16.8784, 10.388, -4.4989], [13.4427, 10.3736, 7.1089], [14.028, 8.4867, -1.884], [10.5994, 8.4845, -5.9543], [16.8752, 10.3693, 0.7311], [13.4409, 10.3674, -8.5675], [14.0295, 8.5036, 3.3121], [10.577, 8.5043, -0.7084], [10.0084, 10.37, -4.4993], [13.4409, 10.3729, -3.339], [7.1631, 8.4822, -1.8883], [9.0773, 2.825, -7.1756], [5.6712, 2.8317, 4.5841], [1.1861, 0.9429, 0.6471], [11.4958, 0.9428, -3.2606], [9.0946, 2.8277, -1.9507], [12.533, 2.8276, -0.6583], [8.0728, 0.9428, -4.5627], [11.5051, 0.9428, 1.9563], [9.109, 2.8249, 3.2688], [5.6704, 2.8333, -5.8808], [8.087, 0.9429, 0.6552], [4.6338, 0.9428, -3.2689], [9.0932, 2.8201, 8.4937], [5.6653, 2.835, -0.6626], [8.0781, 0.9428, 5.8749], [11.5037, 4.7105, -3.273], [9.0978, 6.5993, -1.9575], [12.5253, 6.6074, -0.6561], [8.0772, 4.7081, -4.5769], [11.508, 4.715, 1.9564], [9.0967, 6.6023, 3.2696], [12.5337, 6.6107, 4.5654], [8.0709, 4.7056, 0.6614], [11.5009, 4.7143, 7.1897], [15.9654, 6.5995, -1.9576], [5.6577, 6.5915, -0.6561], [8.0677, 4.711, 5.8719], [11.5099, 8.4821, 1.9526], [9.0772, 10.374, 3.2768], [12.5388, 10.3673, 4.5841], [8.0774, 8.4949, 0.6463], [4.6423, 4.717, 1.9527], [9.0967, 6.5967, -7.1828], [12.5336, 6.5883, -5.887], [14.945, 4.7041, 0.6464], [11.5037, 8.4883, 7.1794], [15.9622, 10.3712, -1.9507], [19.4006, 10.3713, -0.6583], [14.9448, 8.4907, -4.577], [11.5079, 8.4839, -8.4961], [15.9767, 10.3741, 3.2688], [12.538, 10.3657, -5.8808], [14.9385, 8.4934, 0.6614], [11.5009, 8.4845, -3.2627], [9.0931, 10.3787, -1.9587], [12.533, 10.3639, -0.6627], [14.9353, 8.4879, 5.872]]}}, {"defect": "Si vacancy", "stoichiometric": {"effective formation energy, eV": {"r²SCAN": 2.26, "PBEsol": 2.34, "RPBE": 2.0}, "log10 of its share of the sites at 400 °C": {"r²SCAN": -16.4, "PBEsol": -17.0, "RPBE": -14.5}}, "0.2 at.% more Hf": {"effective formation energy, eV": {"r²SCAN": 0.0, "PBEsol": 0.0, "RPBE": 0.0}, "log10 of its share of the sites at 400 °C": {"r²SCAN": -2.4, "PBEsol": -2.4, "RPBE": -2.4}}, "0.2 at.% more Si": {"effective formation energy, eV": {"r²SCAN": 3.99, "PBEsol": 3.85, "RPBE": 3.45}, "log10 of its share of the sites at 400 °C": {"r²SCAN": -27.0, "PBEsol": -25.9, "RPBE": -22.9}}, "r²SCAN relaxation volume": -3.0, "in r²SCAN": {"parts": [{"part": "Si vacancy", "neighbours": {"Si": "2 at 2.33", "Hf": "4 at 2.69, 1 at 2.71, 1 at 2.85, 1 at 2.90"}, "neighbours in the perfect cell": {"Si": "2 at 2.45", "Hf": "5 at 2.70, 1 at 2.83, 1 at 2.88"}, "neighbours' mean Bader charges": {"Si": -1.55, "Hf": 1.29}}]}, "structure": {"elements, in order": "Si47Hf48", "positions": [[3.1425, 2.8288, 0.7223], [6.5732, 2.8296, 1.8809], [7.2068, 0.9431, -7.0841], [10.5933, 0.9427, -0.7351], [10.0489, 2.749, -4.5807], [6.5674, 2.8346, 7.1103], [7.168, 0.9426, -1.8899], [10.5857, 0.9428, 4.4956], [10.0063, 2.8267, 0.7245], [13.4519, 2.818, 1.899], [7.1209, 0.9427, 3.3394], [3.7243, 0.9428, -0.7289], [10.0004, 2.8236, 5.9518], [6.5715, 2.8254, -3.3421], [7.1593, 0.943, 8.564], [10.5954, 4.7138, -0.7254], [10.0077, 6.6022, -4.5026], [13.4386, 6.6034, -3.3435], [7.1597, 4.7119, -1.8834], [10.5913, 4.7055, 4.4983], [10.0065, 6.6, 0.7313], [13.4435, 6.597, 1.8939], [7.1563, 4.7083, 3.352], [3.7273, 4.714, -0.7272], [10.0081, 6.5968, 5.9498], [6.5714, 6.5952, -3.344], [14.0281, 4.7169, -1.8854], [10.5873, 8.4987, 4.5179], [10.0098, 10.3703, 0.7226], [13.4406, 10.3692, 1.8809], [14.0491, 8.502, -7.105], [10.5872, 4.7, -5.9347], [16.8741, 6.5991, 0.7311], [6.5757, 6.6019, 1.8938], [14.0495, 4.6963, 3.3474], [17.4632, 8.485, -0.7256], [16.9158, 10.4496, -4.5812], [13.4351, 10.3644, 7.1105], [14.0272, 8.487, -1.8835], [10.5915, 8.4934, -5.9541], [16.874, 10.372, 0.7245], [13.4523, 10.3813, -8.553], [14.024, 8.4909, 3.3517], [10.5948, 8.4847, -0.727], [10.0005, 10.3753, -4.5005], [13.4389, 10.3733, -3.3424], [7.1607, 8.4818, -1.8854], [4.6334, 0.9428, 1.9406], [9.1198, 2.8137, -7.1796], [5.6535, 2.8229, 4.5634], [1.2117, 0.9433, 0.6569], [11.5162, 0.9424, -3.2594], [9.1033, 2.8353, -1.9694], [12.5351, 2.8272, -0.6502], [8.0541, 0.9428, -4.5623], [11.5015, 0.9429, 1.9572], [9.0875, 2.8203, 3.2658], [5.6563, 2.8195, -5.8821], [8.0727, 0.9426, 0.6563], [4.6339, 0.9429, -3.2663], [9.0962, 2.8296, 8.4918], [5.6612, 2.8219, -0.6546], [8.0496, 0.9427, 5.876], [11.4965, 4.7118, -3.2686], [9.0987, 6.5951, -1.9584], [12.5329, 6.5991, -0.6526], [8.0857, 4.6996, -4.5598], [11.5086, 4.7135, 1.9591], [9.0957, 6.5985, 3.2765], [12.5257, 6.5965, 4.5696], [8.0687, 4.7155, 0.659], [11.5024, 4.7109, 7.1822], [15.9662, 6.6035, -1.9584], [5.6653, 6.5996, -0.6529], [8.0683, 4.7155, 5.882], [11.5043, 8.4893, 1.9653], [9.1189, 10.3845, 3.2729], [12.5209, 10.3761, 4.5635], [8.0701, 8.4895, 0.6608], [4.6367, 4.7097, 1.9652], [9.0957, 6.6003, -7.176], [12.5254, 6.6022, -5.8826], [14.9378, 4.7094, 0.6608], [11.4969, 8.4872, 7.1838], [15.971, 10.3633, -1.9695], [19.4029, 10.3718, -0.6501], [14.9532, 8.4991, -4.5597], [11.5087, 8.4855, -8.4932], [15.9554, 10.3785, 3.2658], [12.5243, 10.3796, -5.8824], [14.9363, 8.4836, 0.6588], [11.502, 8.4877, -3.2701], [9.0962, 10.3693, -1.9605], [12.5285, 10.3768, -0.6547], [14.9359, 8.4839, 5.8819]]}}, {"defect": "Hf on Si's site", "stoichiometric": {"effective formation energy, eV": {"r²SCAN": 5.24, "PBEsol": 5.1, "RPBE": 4.87}, "log10 of its share of the sites at 400 °C": {"r²SCAN": -37.2, "PBEsol": -36.1, "RPBE": -34.4}}, "0.2 at.% more Hf": {"effective formation energy, eV": {"r²SCAN": 0.72, "PBEsol": 0.41, "RPBE": 0.87}, "log10 of its share of the sites at 400 °C": {"r²SCAN": -9.2, "PBEsol": -6.8, "RPBE": -10.3}}, "0.2 at.% more Si": {"effective formation energy, eV": {"r²SCAN": 8.69, "PBEsol": 8.11, "RPBE": 7.76}, "log10 of its share of the sites at 400 °C": {"r²SCAN": -58.3, "PBEsol": -53.9, "RPBE": -51.3}}, "r²SCAN relaxation volume": 13.7, "in r²SCAN": {"parts": [{"part": "Hf on Si's site", "neighbours": {"Si": "2 at 2.60, 1 at 3.19", "Hf": "1 at 2.75, 2 at 2.77, 2 at 2.86, 1 at 2.93, 1 at 3.14"}, "Bader charge": 0.17, "Bader volume": 18.4}]}, "structure": {"elements, in order": "Si47Hf49", "positions": [[3.1349, 2.8412, 0.6952], [6.591, 2.8658, 1.8917], [7.211, 0.9427, -7.0876], [10.5749, 0.9428, -0.7016], [10.0413, 2.8473, -4.4998], [6.5642, 2.8458, 7.1539], [7.1709, 0.9427, -1.8827], [10.5773, 0.9427, 4.4958], [9.9925, 2.826, 0.7441], [13.4397, 2.8119, 1.8932], [7.0125, 0.9429, 3.3753], [3.7055, 0.9428, -0.7943], [9.9961, 2.8179, 5.9517], [6.5861, 2.828, -3.3456], [7.1657, 0.9427, 8.5763], [10.5944, 4.7169, -0.7131], [10.0104, 6.6184, -4.5083], [13.4425, 6.6068, -3.3427], [7.1583, 4.7162, -1.8923], [10.5859, 4.6883, 4.4905], [10.0106, 6.5981, 0.7252], [13.4411, 6.5825, 1.8762], [7.1988, 4.7723, 3.3098], [3.7296, 4.7172, -0.7371], [10.0105, 6.5804, 5.9441], [6.5749, 6.592, -3.3426], [14.0304, 4.7252, -1.8743], [10.5819, 8.4486, 4.5195], [10.0026, 10.3576, 0.6952], [13.4585, 10.3331, 1.8917], [14.0303, 8.4891, -7.1138], [10.5818, 4.7503, -5.933], [16.8782, 6.6008, 0.7252], [6.5735, 6.6163, 1.8762], [14.0303, 4.7097, 3.3386], [17.462, 8.4819, -0.7131], [16.9089, 10.3516, -4.4999], [13.4317, 10.353, 7.1539], [14.026, 8.4826, -1.8923], [10.5858, 8.5106, -5.962], [16.8601, 10.3729, 0.7441], [13.4396, 10.3869, -8.5592], [14.0664, 8.4266, 3.3098], [10.5972, 8.4816, -0.7371], [9.9961, 10.381, -4.5007], [13.4537, 10.3709, -3.3457], [7.1628, 8.4736, -1.8743], [4.6966, 0.9429, 1.7308], [9.0825, 2.8849, -7.1933], [5.7608, 3.05, 4.6268], [1.2133, 0.9428, 0.6473], [11.4848, 0.9429, -3.2135], [9.0934, 2.8432, -1.9383], [12.5262, 2.8296, -0.6417], [8.1002, 0.9428, -4.5521], [11.4918, 0.9428, 1.9671], [9.0577, 2.8035, 3.2781], [5.6656, 2.8142, -5.8845], [8.0531, 0.9428, 0.6793], [4.6563, 0.9428, -3.2887], [9.0911, 2.8409, 8.4822], [5.6618, 2.8281, -0.6637], [8.0252, 0.9428, 5.8846], [11.4995, 4.7514, -3.2436], [9.1014, 6.5982, -1.9604], [12.5276, 6.6022, -0.6558], [8.0733, 4.7276, -4.5689], [11.5062, 4.7071, 1.96], [9.112, 6.6005, 3.2635], [12.5241, 6.5751, 4.5669], [8.0724, 4.7287, 0.6404], [11.5105, 4.7028, 7.1746], [15.969, 6.6006, -1.9604], [5.66, 6.5966, -0.6558], [8.0715, 4.7245, 5.8785], [11.5121, 8.4702, 1.9561], [9.0826, 10.3139, 3.2591], [12.6283, 10.149, 4.6269], [8.0694, 8.4841, 0.6557], [4.6445, 4.7286, 1.9561], [9.112, 6.5984, -7.189], [12.524, 6.6238, -5.8856], [14.937, 4.7148, 0.6557], [11.4995, 8.4474, 7.2089], [15.961, 10.3556, -1.9383], [19.3937, 10.3692, -0.6417], [14.9409, 8.4712, -4.5689], [11.5061, 8.4917, -8.4925], [15.9253, 10.3953, 3.2781], [12.5332, 10.3846, -5.8844], [14.94, 8.4702, 0.6404], [11.5105, 8.496, -3.2779], [9.0911, 10.3579, -1.9702], [12.5294, 10.3707, -0.6637], [14.9391, 8.4743, 5.8785], [3.9812, 0.9429, 4.3821]]}}, {"defect": "Si on Hf's site", "stoichiometric": {"effective formation energy, eV": {"r²SCAN": 3.46, "PBEsol": 3.01, "RPBE": 2.89}, "log10 of its share of the sites at 400 °C": {"r²SCAN": -23.8, "PBEsol": -20.5, "RPBE": -19.6}}, "0.2 at.% more Hf": {"effective formation energy, eV": {"r²SCAN": 7.97, "PBEsol": 7.7, "RPBE": 6.89}, "log10 of its share of the sites at 400 °C": {"r²SCAN": -51.8, "PBEsol": -49.8, "RPBE": -43.7}}, "0.2 at.% more Si": {"effective formation energy, eV": {"r²SCAN": 0.0, "PBEsol": 0.0, "RPBE": 0.0}, "log10 of its share of the sites at 400 °C": {"r²SCAN": -2.7, "PBEsol": -2.7, "RPBE": -2.7}}, "r²SCAN relaxation volume": 1.2, "in r²SCAN": {"parts": [{"part": "Si on Hf's site", "neighbours": {"Si": "1 at 2.33, 2 at 2.66, 2 at 2.92, 1 at 3.05, 1 at 3.18", "Hf": "2 at 2.88, 2 at 3.14"}, "Bader charge": -0.16, "Bader volume": 17.1}]}, "structure": {"elements, in order": "Si49Hf47", "positions": [[3.6551, 0.9429, 4.6581], [3.2394, 2.78, 0.777], [6.4788, 2.7695, 1.8865], [7.1585, 0.9429, -7.1085], [10.5938, 0.9428, -0.7088], [9.9876, 2.8552, -4.4599], [6.5636, 2.8244, 7.0966], [7.1558, 0.9428, -1.8618], [10.6115, 0.9428, 4.4951], [10.0087, 2.8307, 0.7381], [13.4524, 2.8268, 1.8843], [7.1733, 0.9426, 3.3303], [3.7393, 0.9427, -0.7226], [10.0049, 2.8265, 5.9517], [6.5679, 2.8308, -3.3333], [7.1646, 0.9427, 8.5609], [10.5984, 4.7095, -0.7271], [10.0063, 6.6024, -4.504], [13.44, 6.5974, -3.3464], [7.1592, 4.7179, -1.8866], [10.6006, 4.7113, 4.4948], [9.9967, 6.5912, 0.7193], [13.4636, 6.5867, 1.8766], [7.1551, 4.6941, 3.3105], [3.7105, 4.7124, -0.7264], [10.0063, 6.5965, 5.9484], [6.5723, 6.6014, -3.3464], [14.0331, 4.7138, -1.8905], [10.6, 8.4845, 4.4857], [10.1067, 10.4187, 0.7767], [13.3466, 10.4294, 1.8864], [14.0418, 8.4882, -7.1203], [10.6, 4.7146, -5.9666], [16.8643, 6.6079, 0.7193], [6.596, 6.6124, 1.8766], [14.0419, 4.7107, 3.3321], [17.466, 8.4893, -0.7271], [16.8554, 10.3439, -4.4602], [13.4312, 10.3745, 7.0966], [14.027, 8.481, -1.8867], [10.6006, 8.4876, -5.9576], [16.8763, 10.3684, 0.7381], [13.4524, 10.3722, -8.5681], [14.0227, 8.505, 3.3104], [10.578, 8.4866, -0.7264], [10.005, 10.3723, -4.5008], [13.4355, 10.368, -3.3334], [7.1654, 8.485, -1.8905], [4.2637, 0.9427, 2.4105], [9.1129, 2.8103, -7.1704], [5.6309, 2.8019, 4.5447], [1.2006, 0.9428, 0.6454], [11.487, 0.9428, -3.2368], [9.0872, 2.8285, -1.9387], [12.5389, 2.8262, -0.6568], [8.0561, 0.9429, -4.5468], [11.5106, 0.9429, 1.9578], [9.1075, 2.8267, 3.2672], [5.6731, 2.8334, -5.8779], [8.0938, 0.9428, 0.6616], [4.6288, 0.9428, -3.2678], [9.0918, 2.8219, 8.4894], [5.6644, 2.8489, -0.6676], [8.0677, 0.9428, 5.8659], [11.5065, 4.7191, -3.2705], [9.0963, 6.5934, -1.9641], [12.528, 6.6028, -0.6591], [8.0667, 4.7238, -4.5762], [11.5132, 4.7139, 1.956], [9.1018, 6.5966, 3.267], [12.5368, 6.6044, 4.5619], [8.0736, 4.7106, 0.6606], [11.5011, 4.7161, 7.1834], [15.964, 6.6054, -1.9641], [5.6604, 6.5961, -0.659], [8.0658, 4.7057, 5.8668], [11.5155, 8.4359, 1.9422], [9.1128, 10.3888, 3.2821], [12.4985, 10.397, 4.5448], [8.093, 8.5039, 0.6493], [4.6478, 4.7633, 1.9423], [9.1017, 6.6024, -7.1854], [12.5368, 6.5945, -5.8905], [14.9607, 4.695, 0.6494], [11.5065, 8.4799, 7.1818], [15.9549, 10.3704, -1.9388], [19.4065, 10.3726, -0.6568], [14.9345, 8.4751, -4.5762], [11.5132, 8.4851, -8.4964], [15.9753, 10.3722, 3.2672], [12.5407, 10.3655, -5.8779], [14.9413, 8.4885, 0.6605], [11.5012, 8.4827, -3.2691], [9.0917, 10.3768, -1.9632], [12.5321, 10.3498, -0.6679], [14.9333, 8.4932, 5.8668]]}}, {"defect": "Si on Hf's site", "stoichiometric": {"effective formation energy, eV": {"r²SCAN": 3.86, "PBEsol": 3.44, "RPBE": 3.28}, "log10 of its share of the sites at 400 °C": {"r²SCAN": -26.7, "PBEsol": -23.6, "RPBE": -22.4}}, "0.2 at.% more Hf": {"effective formation energy, eV": {"r²SCAN": 8.38, "PBEsol": 8.13, "RPBE": 7.28}, "log10 of its share of the sites at 400 °C": {"r²SCAN": -54.7, "PBEsol": -52.9, "RPBE": -46.5}}, "0.2 at.% more Si": {"effective formation energy, eV": {"r²SCAN": 0.41, "PBEsol": 0.43, "RPBE": 0.39}, "log10 of its share of the sites at 400 °C": {"r²SCAN": -5.6, "PBEsol": -5.8, "RPBE": -5.5}}, "r²SCAN relaxation volume": 2.5, "in r²SCAN": {"parts": [{"part": "Si on Hf's site", "neighbours": {"Si": "2 at 2.45, 1 at 2.59, 2 at 2.68, 1 at 2.84", "Hf": "2 at 2.85, 1 at 3.10"}, "Bader charge": -0.2, "Bader volume": 16.6}], "other atoms far off any site, with that distance": [["Si", 0.71]]}}, {"defect": "Hf on Si's site and Si interstitial, which the Hf interstitial can turn into", "stoichiometric": {"effective formation energy, eV": {"r²SCAN": 8.04, "PBEsol": 7.73, "RPBE": 7.37}, "log10 of its share of the sites at 400 °C": {"r²SCAN": -56.1, "PBEsol": -53.8, "RPBE": -51.1}}, "0.2 at.% more Hf": {"effective formation energy, eV": {"r²SCAN": 5.78, "PBEsol": 5.39, "RPBE": 5.37}, "log10 of its share of the sites at 400 °C": {"r²SCAN": -42.1, "PBEsol": -39.2, "RPBE": -39.1}}, "0.2 at.% more Si": {"effective formation energy, eV": {"r²SCAN": 9.76, "PBEsol": 9.24, "RPBE": 8.82}, "log10 of its share of the sites at 400 °C": {"r²SCAN": -66.7, "PBEsol": -62.7, "RPBE": -59.6}}, "r²SCAN relaxation volume": 32.1, "in r²SCAN": {"parts": [{"part": "Hf on Si's site", "neighbours": {"Si": "1 at 2.44, 2 at 2.62, 1 at 3.19", "Hf": "2 at 2.77, 1 at 2.86, 1 at 2.94, 2 at 3.09"}, "Bader charge": 0.67, "Bader volume": 16.0}, {"part": "Si interstitial", "neighbours": {"Hf": "4 at 2.45, 1 at 2.49", "Si": "1 at 2.46, 2 at 2.55"}, "Bader charge": -1.21, "Bader volume": 16.0}], "the parts' distances from each other, from an antisite's lattice site": [2.41]}, "structure": {"elements, in order": "Si48Hf49", "positions": [[3.1189, 2.8178, 0.7077], [6.6685, 2.9199, 1.8961], [7.2184, 0.9428, -7.1165], [10.5707, 0.9428, -0.711], [10.0469, 2.8473, -4.5263], [6.5584, 2.8561, 7.1349], [7.1739, 0.9428, -1.8857], [10.6011, 0.9428, 4.4941], [10.0025, 2.8323, 0.7365], [13.3992, 2.8701, 1.8964], [7.0764, 0.9427, 3.3975], [3.7238, 0.9427, -0.8218], [10.0045, 2.8149, 5.9596], [6.5977, 2.8293, -3.3454], [7.1182, 0.9428, 8.4838], [10.5856, 4.7281, -0.7143], [10.0158, 6.6294, -4.4925], [13.4419, 6.6013, -3.3355], [7.1666, 4.7209, -1.8931], [10.5977, 4.6889, 4.5039], [10.0112, 6.6209, 0.7209], [13.4274, 6.6044, 1.8614], [7.2212, 4.7805, 3.3192], [3.7222, 4.7092, -0.7366], [10.0158, 6.5695, 5.96], [6.5743, 6.5975, -3.3355], [14.0255, 4.7272, -1.8785], [10.6254, 8.4137, 4.548], [9.9866, 10.3811, 0.7076], [13.5362, 10.2791, 1.8961], [13.9377, 8.4008, -7.1141], [10.6254, 4.7852, -5.9044], [16.8788, 6.578, 0.7209], [6.5599, 6.5945, 1.8614], [13.9377, 4.7981, 3.3383], [17.4532, 8.4708, -0.7143], [16.9145, 10.3514, -4.5262], [13.426, 10.3427, 7.1349], [14.0342, 8.4779, -1.8931], [10.5977, 8.5099, -5.9486], [16.8701, 10.3666, 0.7365], [13.3992, 10.3289, -8.5561], [14.0888, 8.4183, 3.3192], [10.5898, 8.4896, -0.7366], [10.0045, 10.3839, -4.4928], [13.4653, 10.3695, -3.3454], [7.1579, 8.4716, -1.8784], [2.6087, 0.9428, 2.3648], [4.99, 0.9429, 1.6514], [9.0003, 3.1536, -7.1259], [5.7937, 3.0588, 4.6226], [0.9948, 0.9428, 0.5205], [11.4793, 0.9427, -3.2285], [9.0936, 2.843, -1.9463], [12.5047, 2.8423, -0.6609], [8.0939, 0.9427, -4.5578], [11.5068, 0.9428, 1.9636], [9.0885, 2.8146, 3.2822], [5.6861, 2.8184, -5.8866], [8.0669, 0.9428, 0.6839], [4.6734, 0.9428, -3.2982], [9.0759, 2.8261, 8.4972], [5.666, 2.8393, -0.6624], [8.038, 0.9428, 5.8805], [11.5005, 4.7542, -3.2341], [9.0968, 6.6064, -1.9585], [12.5213, 6.6088, -0.6623], [8.0717, 4.7438, -4.5708], [11.4766, 4.7358, 1.9555], [9.1174, 6.5968, 3.2686], [12.5226, 6.598, 4.5874], [8.0939, 4.755, 0.632], [11.5195, 4.6987, 7.1796], [15.9644, 6.5924, -1.9585], [5.6537, 6.59, -0.6623], [8.0816, 4.7264, 5.8839], [11.5215, 8.4767, 1.959], [9.0003, 10.0453, 3.3265], [12.6614, 10.1399, 4.6227], [8.0499, 8.4763, 0.6497], [4.6539, 4.7222, 1.959], [9.1174, 6.602, -7.1839], [12.5226, 6.6008, -5.8651], [14.9174, 4.7226, 0.6497], [11.5006, 8.4446, 7.2183], [15.9612, 10.3559, -1.9462], [19.3723, 10.3566, -0.6609], [14.9392, 8.455, -4.5709], [11.4766, 8.4631, -8.4969], [15.9561, 10.3842, 3.2822], [12.5537, 10.3805, -5.8866], [14.9615, 8.4439, 0.632], [11.5195, 8.5001, -3.2728], [9.0759, 10.3727, -1.9552], [12.5337, 10.3595, -0.6624], [14.9492, 8.4724, 5.8839], [4.0311, 0.9426, 4.3463]]}}, {"defect": "Hf on Si's site and Si interstitial, which the Hf interstitial can turn into", "stoichiometric": {"effective formation energy, eV": {"r²SCAN": 8.06, "PBEsol": 7.77, "RPBE": 7.41}, "log10 of its share of the sites at 400 °C": {"r²SCAN": -56.9, "PBEsol": -54.7, "RPBE": -52.0}}, "0.2 at.% more Hf": {"effective formation energy, eV": {"r²SCAN": 5.8, "PBEsol": 5.42, "RPBE": 5.41}, "log10 of its share of the sites at 400 °C": {"r²SCAN": -42.9, "PBEsol": -40.0, "RPBE": -39.9}}, "0.2 at.% more Si": {"effective formation energy, eV": {"r²SCAN": 9.79, "PBEsol": 9.27, "RPBE": 8.85}, "log10 of its share of the sites at 400 °C": {"r²SCAN": -67.4, "PBEsol": -63.6, "RPBE": -60.4}}, "r²SCAN relaxation volume": 32.2, "in r²SCAN": {"parts": [{"part": "Hf on Si's site", "neighbours": {"Si": "1 at 2.49, 2 at 2.63", "Hf": "1 at 2.75, 2 at 2.82, 2 at 2.89, 1 at 3.08, 1 at 3.11"}, "Bader charge": 0.4, "Bader volume": 17.0}, {"part": "Si interstitial", "neighbours": {"Hf": "1 at 2.41, 1 at 2.44, 3 at 2.49", "Si": "1 at 2.43, 2 at 2.47"}, "Bader charge": -1.15, "Bader volume": 15.2}], "the parts' distances from each other, from an antisite's lattice site": [2.52]}}, {"defect": "Hf interstitial", "stoichiometric": {"effective formation energy, eV": {"r²SCAN": 9.44, "PBEsol": 9.08, "RPBE": 8.93}, "log10 of its share of the sites at 400 °C": {"r²SCAN": -66.3, "PBEsol": -63.6, "RPBE": -62.4}}, "0.2 at.% more Hf": {"effective formation energy, eV": {"r²SCAN": 7.18, "PBEsol": 6.73, "RPBE": 6.93}, "log10 of its share of the sites at 400 °C": {"r²SCAN": -52.2, "PBEsol": -48.9, "RPBE": -50.4}}, "0.2 at.% more Si": {"effective formation energy, eV": {"r²SCAN": 11.16, "PBEsol": 10.58, "RPBE": 10.37}, "log10 of its share of the sites at 400 °C": {"r²SCAN": -76.8, "PBEsol": -72.5, "RPBE": -70.9}}, "r²SCAN relaxation volume": 31.4, "in r²SCAN": {"parts": [{"part": "Hf interstitial", "neighbours": {"Hf": "1 at 2.24, 1 at 2.55, 1 at 2.85", "Si": "1 at 2.34, 2 at 2.65, 1 at 2.76, 1 at 2.81"}, "Bader charge": 0.4, "Bader volume": 14.8}], "dumbbell": "Hf and Hf share Hf's site, 2.24 Å apart.", "other atoms far off any site, with that distance": [["Hf", 1.03]]}}, {"defect": "Si interstitial", "stoichiometric": {"effective formation energy, eV": {"r²SCAN": 4.86, "PBEsol": 4.53, "RPBE": 4.44}, "log10 of its share of the sites at 400 °C": {"r²SCAN": -33.9, "PBEsol": -31.4, "RPBE": -30.7}}, "0.2 at.% more Hf": {"effective formation energy, eV": {"r²SCAN": 7.12, "PBEsol": 6.88, "RPBE": 6.44}, "log10 of its share of the sites at 400 °C": {"r²SCAN": -47.9, "PBEsol": -46.1, "RPBE": -42.8}}, "0.2 at.% more Si": {"effective formation energy, eV": {"r²SCAN": 3.13, "PBEsol": 3.03, "RPBE": 3.0}, "log10 of its share of the sites at 400 °C": {"r²SCAN": -23.3, "PBEsol": -22.6, "RPBE": -22.3}}, "r²SCAN relaxation volume": 18.2, "in r²SCAN": {"parts": [{"part": "Si interstitial", "neighbours": {"Hf": "2 at 2.41, 2 at 2.45", "Si": "2 at 2.45, 1 at 2.49, 1 at 2.51"}, "Bader charge": -0.98, "Bader volume": 14.9}]}, "structure": {"elements, in order": "Si49Hf48", "positions": [[3.6698, 0.9428, 4.6173], [3.0819, 2.8777, 0.7222], [6.5581, 2.8046, 1.8801], [7.1512, 0.9428, -7.1021], [10.6918, 0.9428, -0.7374], [9.9904, 2.8415, -4.461], [6.5778, 2.8279, 7.1016], [7.132, 0.9427, -1.8425], [10.6018, 0.9428, 4.5015], [10.1037, 2.8885, 0.7222], [13.4459, 2.837, 1.8938], [7.1613, 0.9428, 3.3543], [3.7384, 0.9429, -0.7033], [10.0148, 2.8287, 5.9483], [6.5722, 2.8407, -3.3367], [7.1827, 0.9428, 8.5603], [10.615, 4.7223, -0.7416], [10.0036, 6.5939, -4.5058], [13.4425, 6.5898, -3.3548], [7.207, 4.7511, -1.916], [10.5954, 4.7161, 4.4951], [9.9942, 6.5849, 0.7356], [13.4403, 6.6281, 1.8884], [7.1588, 4.707, 3.3407], [3.6443, 4.7895, -0.7293], [10.0036, 6.605, 5.9467], [6.5749, 6.609, -3.3548], [14.0429, 4.7172, -1.9034], [10.5898, 8.4842, 4.4995], [9.9494, 10.3211, 0.7222], [13.4257, 10.3942, 1.8802], [14.0177, 8.4686, -7.1154], [10.5898, 4.7147, -5.9529], [16.8619, 6.614, 0.7356], [6.5727, 6.5708, 1.8884], [14.0177, 4.7303, 3.3371], [17.4826, 8.4766, -0.7416], [16.858, 10.3573, -4.4611], [13.4454, 10.371, 7.1016], [14.0747, 8.4478, -1.916], [10.5954, 8.4829, -5.9573], [16.9714, 10.3103, 0.7223], [13.4459, 10.3619, -8.5586], [14.0264, 8.4918, 3.3407], [10.5119, 8.4093, -0.7293], [10.0148, 10.3702, -4.5042], [13.4399, 10.3582, -3.3368], [7.1753, 8.4817, -1.9034], [6.0032, 0.9427, 0.3804], [9.0622, 2.8461, -7.1538], [5.6454, 2.813, 4.5578], [1.1961, 0.9428, 0.6515], [11.5193, 0.9428, -3.2626], [9.1122, 2.8123, -1.9343], [12.5716, 2.8462, -0.6608], [8.0548, 0.9428, -4.5507], [11.5252, 0.9428, 1.9609], [9.1019, 2.8227, 3.2463], [5.6605, 2.8331, -5.8799], [8.3968, 0.9427, 0.6625], [4.6457, 0.9428, -3.2569], [9.1089, 2.8272, 8.4921], [5.5891, 3.0974, -0.7209], [8.0816, 0.9428, 5.883], [11.515, 4.7181, -3.2745], [9.1002, 6.5801, -1.9766], [12.5333, 6.5998, -0.6625], [8.0658, 4.7218, -4.5828], [11.5237, 4.7471, 1.9646], [9.0914, 6.5952, 3.2703], [12.5239, 6.6083, 4.5673], [8.09, 4.7114, 0.6524], [11.5024, 4.73, 7.1807], [15.9679, 6.6188, -1.9766], [5.6657, 6.5991, -0.6625], [8.0763, 4.7107, 5.8772], [11.4826, 8.4872, 1.9594], [9.0622, 10.3528, 3.2987], [12.5131, 10.3858, 4.5579], [8.0424, 8.4554, 0.6564], [4.615, 4.7116, 1.9594], [9.0914, 6.6037, -7.1822], [12.5239, 6.5905, -5.8851], [14.9101, 4.7434, 0.6565], [11.515, 8.4808, 7.1779], [15.9799, 10.3865, -1.9343], [19.4392, 10.3526, -0.6608], [14.9334, 8.4771, -4.5828], [11.5237, 8.4518, -8.4878], [15.9695, 10.3762, 3.2463], [12.5281, 10.3658, -5.8799], [14.9576, 8.4876, 0.6523], [11.5024, 8.4689, -3.2717], [9.1089, 10.3717, -1.9603], [12.4566, 10.1014, -0.7209], [14.9439, 8.4882, 5.8772], [4.3392, 0.9428, 2.1245]]}}], "run_times": ["r²SCAN relaxation of the crystal, and its stresses in each functional, in our DFT code (8 atoms): 178 s on 16 vCPUs (Intel Xeon).", "r²SCAN relaxation in our DFT code (96 atoms): 19 s on 16 vCPUs (AMD EPYC).", "r²SCAN single point, with a search for lower electronic states, in our DFT code (96 atoms): 290 s on 16 vCPUs (AMD EPYC).", "PBEsol single point, with a search for lower electronic states, in our DFT code (96 atoms): 175 s on 16 vCPUs (AMD EPYC).", "RPBE single point, with a search for lower electronic states, in our DFT code (96 atoms): 189 s on 16 vCPUs (AMD EPYC).", "r²SCAN vibrations in our DFT code, 8 runs (95 to 97 atoms): 20 to 392 s each on one H200.", "search for forms on a learned potential, 6 runs (95 to 97 atoms): 34 to 141 s each on 16 vCPUs (AMD EPYC).", "r²SCAN single points on proposed structures in our DFT code, 6 runs (95 to 97 atoms): 39 to 209 s each on 16 vCPUs (AMD EPYC).", "r²SCAN relaxation in our DFT code, 10 runs (95 to 97 atoms): 8 to 15 s each on one H200.", "r²SCAN single point, with a search for lower electronic states, in our DFT code, 9 runs (95 to 97 atoms): 20 to 30 s each on one H200.", "PBEsol single point, with a search for lower electronic states, in our DFT code, 9 runs (95 to 97 atoms): 13 to 23 s each on one H200.", "RPBE single point, with a search for lower electronic states, in our DFT code, 9 runs (95 to 97 atoms): 13 to 20 s each on one H200."]}